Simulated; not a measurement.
{"series": "Cu clusters on α-cristobalite SiO₂(101) with 2.4 OSiMe₃ and 2.4 OH per nm²", "what_changes": "the number of atoms", "about": "These values are gathered from the members' own records, and the series may have further members that aren't given here. A pair of members is compared in the methods that have both. The methods disagree on it if two put it in opposite orders, each by more than any stated margin, and it's otherwise too close to tell if one is within that margin. Signs are counted likewise. A percentage is null where the mean size is within the margin. Agreement between methods doesn't show that they're right.", "quantities": [{"quantity": "binding of the last atom, against a lone adatom, in eV", "methods_and_checks": ["Slab DFT in our DFT code, on the lowest flat and heaped clusters that a search with learned potentials and DFT found. Each semilocal method relaxed those, and any hybrid's or VASP's values are single points. A positive binding is a gain. One that breaks or much stretches a bond of the slab counts as reacted, and is used only where no other was found, or where most clusters react. A cluster is heaped if an atom sits on top of others, or stands over 1.2 Å above one and clearly further from the slab, so an upright one counts. Any other is called flat, and can be tilted, puckered or even three-dimensional. Either may be a saddle. This method missed our own marks against measurements. In r²SCAN+rVV10, dimers' binding on metals had a median error of 47% (0.09 eV; always guessing the measured median gives 34%), too strong in 6 of 14, with the right sign in 10 of 11 changes over 0.1 eV. Lone atoms' binding, nearly all on metals, had a median error of 26% (0.53 eV; always guessing the measured median gives 15%), too strong in 21 of 26, with the right sign in 48 of 62 changes over 0.1 eV. Whether the flat cluster of six is the lower gave the observed wetting in 50 of 59 pairs, and wrongly said 'wets' in 9 and 'does not wet' in 0, while guessing that metals alone are wetted gets 50. No nitride, silica or passivated face was among these. The search can miss a form's lowest cluster, and the slab, its mesh or a sheet's cell can be too small. A search of twice the effort from another seed, on 25 random pairs whose surface mostly stays intact, ended over 0.1 eV lower for 8 of 129 structures and as much higher for 1 (by at most 1.2 eV, or 11% of that one's binding against free atoms). It found 6 forms that the first hadn't, and missed 3. With a denser mesh (and a metal one layer thicker) or a wider sheet, the binding per atom of 12 clusters of four against free atoms moved by at most 0.09 eV (2%). Heaped less flat moved by at most 0.11 eV (10% of its mean size), but for one case whose new search missed the lowest heap, by 2.0 eV."], "members": [{"member": "2 atoms", "note": "Its own record lists doubts.", "r²SCAN+rVV10": 2.52, "PBEsol": 2.82, "rev-vdW-DF2": 2.42, "HSE06+D3(BJ)": 2.23}, {"member": "3 atoms", "note": "Its flat form's atoms differ in height by 0.9 Å, so that form isn't a level layer. A reacted structure lies 0.9 eV lower in r²SCAN+rVV10. Its own record lists doubts.", "r²SCAN+rVV10": 1.15, "PBEsol": 1.14, "rev-vdW-DF2": 1.07}, {"member": "4 atoms", "note": "In r²SCAN+rVV10 the lone adatom has sunk into the surface, while 3 of the 4 atoms of the cluster that the energies use lie over 1.5 Å higher. So its bindings against lone adatoms include the cost of bringing those up, and don't say how atoms bind when they meet on top of the surface. Its flat form's atoms differ in height by 1.2 Å, so that form isn't a level layer. A reacted structure lies 1.2 eV lower in r²SCAN+rVV10. Its own record lists doubts.", "r²SCAN+rVV10": 2.24, "PBEsol": 2.54, "rev-vdW-DF2": 2.22}, {"member": "5 atoms", "note": "In r²SCAN+rVV10 the lone adatom has sunk into the surface, while 4 of the 5 atoms of the cluster that the energies use lie over 1.5 Å higher. So its bindings against lone adatoms include the cost of bringing those up, and don't say how atoms bind when they meet on top of the surface. Its flat form's atoms differ in height by 1.4 Å, so that form isn't a level layer. Its own record lists doubts.", "r²SCAN+rVV10": 1.77, "PBEsol": 1.93, "rev-vdW-DF2": 1.57}, {"member": "6 atoms", "note": "In r²SCAN+rVV10 the lone adatom has sunk into the surface, while 4 of the 6 atoms of the cluster that the energies use lie over 1.5 Å higher. So its bindings against lone adatoms include the cost of bringing those up, and don't say how atoms bind when they meet on top of the surface. Its own record lists doubts.", "r²SCAN+rVV10": 2.51, "PBEsol": 2.59, "rev-vdW-DF2": 2.45}], "agreement": {"margin": 0.05, "all methods": {"on_each_member's_sign": {"agree": 5, "disagree": 0}, "on_each_pair's_order": {"agree": 8, "disagree": 0, "too_close_to_tell": 2}}, "PBEsol against r²SCAN+rVV10": {"on_each_member's_sign": {"agree": 5, "disagree": 0}, "on_each_pair's_order": {"agree": 8, "disagree": 0, "too_close_to_tell": 2}, "mean_difference": 0.166, "mean_absolute_difference_as_percent_of_the_mean_size": 8.3, "mean_absolute_difference_in_changes_between_members_as_percent_of_their_mean_size": 24.1}, "rev-vdW-DF2 against r²SCAN+rVV10": {"on_each_member's_sign": {"agree": 5, "disagree": 0}, "on_each_pair's_order": {"agree": 9, "disagree": 0, "too_close_to_tell": 1}, "mean_difference": -0.092, "mean_absolute_difference_as_percent_of_the_mean_size": 4.5, "mean_absolute_difference_in_changes_between_members_as_percent_of_their_mean_size": 11.5}}}, {"quantity": "energy per atom over the bulk metal, in eV", "methods_and_checks": ["Slab DFT in our DFT code, on the lowest flat and heaped clusters that a search with learned potentials and DFT found. Each semilocal method relaxed those, and any hybrid's or VASP's values are single points. A positive binding is a gain. One that breaks or much stretches a bond of the slab counts as reacted, and is used only where no other was found, or where most clusters react. A cluster is heaped if an atom sits on top of others, or stands over 1.2 Å above one and clearly further from the slab, so an upright one counts. Any other is called flat, and can be tilted, puckered or even three-dimensional. Either may be a saddle. This method missed our own marks against measurements. In r²SCAN+rVV10, dimers' binding on metals had a median error of 47% (0.09 eV; always guessing the measured median gives 34%), too strong in 6 of 14, with the right sign in 10 of 11 changes over 0.1 eV. Lone atoms' binding, nearly all on metals, had a median error of 26% (0.53 eV; always guessing the measured median gives 15%), too strong in 21 of 26, with the right sign in 48 of 62 changes over 0.1 eV. Whether the flat cluster of six is the lower gave the observed wetting in 50 of 59 pairs, and wrongly said 'wets' in 9 and 'does not wet' in 0, while guessing that metals alone are wetted gets 50. No nitride, silica or passivated face was among these. The search can miss a form's lowest cluster, and the slab, its mesh or a sheet's cell can be too small. A search of twice the effort from another seed, on 25 random pairs whose surface mostly stays intact, ended over 0.1 eV lower for 8 of 129 structures and as much higher for 1 (by at most 1.2 eV, or 11% of that one's binding against free atoms). It found 6 forms that the first hadn't, and missed 3. With a denser mesh (and a metal one layer thicker) or a wider sheet, the binding per atom of 12 clusters of four against free atoms moved by at most 0.09 eV (2%). Heaped less flat moved by at most 0.11 eV (10% of its mean size), but for one case whose new search missed the lowest heap, by 2.0 eV."], "members": [{"member": "2 atoms", "note": "Its own record lists doubts.", "r²SCAN+rVV10": 2.15, "PBEsol": 2.1, "rev-vdW-DF2": 1.92}, {"member": "3 atoms", "note": "Its flat form's atoms differ in height by 0.9 Å, so that form isn't a level layer. A reacted structure lies 0.9 eV lower in r²SCAN+rVV10. Its own record lists doubts.", "r²SCAN+rVV10": 2.19, "PBEsol": 2.19, "rev-vdW-DF2": 1.97}, {"member": "4 atoms", "note": "Its flat form's atoms differ in height by 1.2 Å, so that form isn't a level layer. A reacted structure lies 1.2 eV lower in r²SCAN+rVV10. Its own record lists doubts.", "r²SCAN+rVV10": 1.94, "PBEsol": 1.88, "rev-vdW-DF2": 1.71}, {"member": "5 atoms", "note": "Its flat form's atoms differ in height by 1.4 Å, so that form isn't a level layer. Its own record lists doubts.", "r²SCAN+rVV10": 1.88, "PBEsol": 1.82, "rev-vdW-DF2": 1.68}, {"member": "6 atoms", "note": "Its own record lists doubts.", "r²SCAN+rVV10": 1.72, "PBEsol": 1.67, "rev-vdW-DF2": 1.51}], "agreement": {"margin": 0.04, "all methods": {"on_each_member's_sign": {"agree": 5, "disagree": 0}, "on_each_pair's_order": {"agree": 8, "disagree": 0, "too_close_to_tell": 2}}, "PBEsol against r²SCAN+rVV10": {"on_each_member's_sign": {"agree": 5, "disagree": 0}, "on_each_pair's_order": {"agree": 9, "disagree": 0, "too_close_to_tell": 1}, "mean_difference": -0.044, "mean_absolute_difference_as_percent_of_the_mean_size": 2.2, "mean_absolute_difference_in_changes_between_members_as_percent_of_their_mean_size": 10.7}, "rev-vdW-DF2 against r²SCAN+rVV10": {"on_each_member's_sign": {"agree": 5, "disagree": 0}, "on_each_pair's_order": {"agree": 8, "disagree": 0, "too_close_to_tell": 2}, "mean_difference": -0.218, "mean_absolute_difference_as_percent_of_the_mean_size": 11.0, "mean_absolute_difference_in_changes_between_members_as_percent_of_their_mean_size": 6.6}}}, {"quantity": "heaped less flat, for the whole cluster (positive if flat is lower), in eV", "methods_and_checks": ["Slab DFT in our DFT code, on the lowest flat and heaped clusters that a search with learned potentials and DFT found. Each semilocal method relaxed those, and any hybrid's or VASP's values are single points. A positive binding is a gain. One that breaks or much stretches a bond of the slab counts as reacted, and is used only where no other was found, or where most clusters react. A cluster is heaped if an atom sits on top of others, or stands over 1.2 Å above one and clearly further from the slab, so an upright one counts. Any other is called flat, and can be tilted, puckered or even three-dimensional. Either may be a saddle. This method missed our own marks against measurements. In r²SCAN+rVV10, dimers' binding on metals had a median error of 47% (0.09 eV; always guessing the measured median gives 34%), too strong in 6 of 14, with the right sign in 10 of 11 changes over 0.1 eV. Lone atoms' binding, nearly all on metals, had a median error of 26% (0.53 eV; always guessing the measured median gives 15%), too strong in 21 of 26, with the right sign in 48 of 62 changes over 0.1 eV. Whether the flat cluster of six is the lower gave the observed wetting in 50 of 59 pairs, and wrongly said 'wets' in 9 and 'does not wet' in 0, while guessing that metals alone are wetted gets 50. No nitride, silica or passivated face was among these. The search can miss a form's lowest cluster, and the slab, its mesh or a sheet's cell can be too small. A search of twice the effort from another seed, on 25 random pairs whose surface mostly stays intact, ended over 0.1 eV lower for 8 of 129 structures and as much higher for 1 (by at most 1.2 eV, or 11% of that one's binding against free atoms). It found 6 forms that the first hadn't, and missed 3. With a denser mesh (and a metal one layer thicker) or a wider sheet, the binding per atom of 12 clusters of four against free atoms moved by at most 0.09 eV (2%). Heaped less flat moved by at most 0.11 eV (10% of its mean size), but for one case whose new search missed the lowest heap, by 2.0 eV."], "members": [{"member": "3 atoms", "note": "Its flat form's atoms differ in height by 0.9 Å, so that form isn't a level layer. A reacted structure lies 0.9 eV lower in r²SCAN+rVV10. Its own record lists doubts.", "r²SCAN+rVV10": -0.29, "PBEsol": -0.18, "rev-vdW-DF2": -0.26}, {"member": "4 atoms", "note": "Its flat form's atoms differ in height by 1.2 Å, so that form isn't a level layer. A reacted structure lies 1.2 eV lower in r²SCAN+rVV10. Its own record lists doubts.", "r²SCAN+rVV10": -0.26, "PBEsol": -0.33, "rev-vdW-DF2": -0.33, "HSE06+D3(BJ)": -0.32}, {"member": "5 atoms", "note": "Its flat form's atoms differ in height by 1.4 Å, so that form isn't a level layer. Its own record lists doubts.", "r²SCAN+rVV10": -0.42, "PBEsol": -0.68}], "agreement": {"margin": 0.05, "all methods": {"on_each_member's_sign": {"agree": 3, "disagree": 0}, "on_each_pair's_order": {"agree": 2, "disagree": 0, "too_close_to_tell": 1}}, "PBEsol against r²SCAN+rVV10": {"on_each_member's_sign": {"agree": 3, "disagree": 0}, "on_each_pair's_order": {"agree": 2, "disagree": 0, "too_close_to_tell": 1}, "mean_difference": -0.0733, "mean_absolute_difference_as_percent_of_the_mean_size": 45.4, "mean_absolute_difference_in_changes_between_members_as_percent_of_their_mean_size": 231.3}, "rev-vdW-DF2 against r²SCAN+rVV10": {"on_each_member's_sign": {"agree": 2, "disagree": 0}, "on_each_pair's_order": {"agree": 0, "disagree": 0, "too_close_to_tell": 1}, "mean_difference": -0.02, "mean_absolute_difference_as_percent_of_the_mean_size": 18.2, "mean_absolute_difference_in_changes_between_members_as_percent_of_their_mean_size": null}}}]}